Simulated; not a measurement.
{"material": "P-3m1 BaMg₂P₂(0001) on P6₃/mmc BN(0001)", "family": "junctions of semiconductors and insulators", "design": {"substrate": "BN", "film": "BaMg2P2", "fit": 1}, "method": "One abrupt interface between two stoichiometric slabs in vacuum, at 0 K, with the film strained to the substrate. Indices are on the axes of each space group's standard setting. Each crystal was relaxed beforehand in r²SCAN+rVV10 in VASP. The learned potential PET-MAD ranked its faces and endings, and with D3 chose the arrangement, and but for magnetic metals and some other magnets set the film's thinning and inner displacements and each slab's far face, which DFT holds as they are. r²SCAN+rVV10 in our DFT code (PAW, 480 eV, dipole correction) relaxed up to 6 Å on each side of the interface, and the same atoms of each slab alone, for up to three pairs of endings. The values are those of the pair with the highest work of separation less the cost of its two cuts, which is the potential's less what the bare slabs gain in DFT. Band edges are those of the unstrained bulk crystals in HSE06, plus any spin–orbit shift from r²SCAN in VASP, lined up by the atoms' potentials in each slab's middle, and followed to the interface along any field there.", "check_against_measurements": {"summary": "The valence offsets were compared with published measurements on 103 pairs, whatever face was measured, and the conduction offsets on 40, many of them derived from measured gaps. They were 0.91 and 0.93 eV off (root mean square). Half of the valence offsets were within 0.38 eV, but 19 missed by over 1 eV, and the worst by 3.9 eV. Sorted afterwards, those with a face that is said to be made neutral by a partly filled plane, or with a warning of a field, did no better than predicting no change, and those with a gap of over 6 eV were about 1.2 eV off. The work and the dipole are unchecked. About a fifth of the library was added after this comparison: most of its magnets, ordered alloys and semimetals, every crystal of over 24 atoms, and those with Pr, Nd or a noble gas.", "properties": {"valence offset": {"bar": "missed, with a mean error in a change of 0.92 eV, against a bar of 0.35 and 1.76 for predicting no change", "least_change_taken_as_resolved": "0.95 eV"}, "conduction offset": {"bar": "missed, with a mean error in a change of 0.70 eV, against a bar of 0.35 and 1.42 for predicting no change", "least_change_taken_as_resolved": "0.95 eV"}}}, "warnings": ["Nothing tests how far the two crystals would react in time, or whether this interface could be grown. Other faces, endings or oxygen contents can give very different values."], "substrate": {"formula": "BN", "space_group": "P6_3/mmc", "lattice_lengths_A": [2.502, 2.502, 6.471], "face": "(0001)", "cells_in_the_ending": 1, "outer_planes_before_relaxing": "BN, BN at 3.2 Å", "on_the_relaxed_bare_face": "each element's outermost atom lies at a depth of 0.0 Å for B and 0.0 Å for N", "hse06_gap_eV": 5.52, "r2scan_rvv10_gap_without_spin_orbit_coupling_eV": 4.72, "spin_orbit_coupling_included": false, "bare_ionisation_energy_eV": 6.58, "bare_electron_affinity_eV": 1.07}, "film": {"formula": "BaMg2P2", "space_group": "P-3m1", "lattice_lengths_A": [4.35, 4.35, 7.578], "face": "(0001)", "cells_in_the_ending": 1, "outer_planes_before_relaxing": "Mg, P at 0.8 Å, Ba at 2.9 Å", "on_the_relaxed_bare_face": "each element's outermost atom lies at a depth of 0.0 Å for Mg, 0.6 Å for P and 2.7 Å for Ba", "note": "The lattice lengths are the unstrained crystal's, and the bare levels the strained film's.", "hse06_gap_eV": 1.76, "r2scan_rvv10_gap_without_spin_orbit_coupling_eV": 1.44, "spin_orbit_coupling_included": true, "bare_ionisation_energy_eV": 4.35, "bare_electron_affinity_eV": 2.6}, "fit": "1 cell of BaMg₂P₂(0001) on 3 of BN(0001), with [2-1-10] along [1-100], in 16.3 Å² and 51 atoms; the film is strained by −0.4% and −0.4% in the plane and +0.2% along its normal", "values": {"valence_offset_eV": 2.94, "conduction_offset_eV": -0.82, "work_of_separation_J_per_m2": 0.36, "shortest_distance_across_A": 2.9, "interface_dipole_eV": 0.71, "alignment": "straddling (type I), with the lower conduction edge in BaMg₂P₂ and the higher valence edge in BaMg₂P₂"}, "standard_errors": {}, "definitions": {"valence_offset_eV": "The film's valence edge less the substrate's.", "conduction_offset_eV": "The film's conduction edge less the substrate's.", "work_of_separation_J_per_m2": "The energy to part the interface into two relaxed slabs, with the film still strained.", "shortest_distance_across_A": "The shortest distance between an atom of the substrate and one of the film.", "interface_dipole_eV": "How far joining raises the film's levels against the substrate's, from where a common vacuum level puts them."}, "search": ["the learned potential PET-MAD, with D3's dispersion, relaxed 32 placings, and has a work of separation of 0.24 J/m² for this one", "BN ends, before relaxing and in one cell of its face, in BN, BN at 3.2 Å", "BaMg₂P₂ ends, before relaxing and in one cell of its face, in Mg, P at 0.8 Å, Ba at 2.9 Å"], "other_endings": [], "bonding": "shortest distance across 2.90 Å (Mg–N, the film's atom first); contacts within 1.17 times their covalent radii and 0.7 Å of both atoms' shortest: none", "structure": {"cell_A": [[0.0, 4.334, 0.0], [-3.753, -2.167, 0.0], [0.0, 0.0, 53.76]], "symbols": "B N B N B N B N B N B N B N B N B N B N B N B N B N B N B N B N B N B N Mg P Ba P Mg Mg P Ba P Mg Mg P Ba P Mg", "substrate_atoms": 36, "positions_from_the_learned_potential_A": [[-2.49, 1.44, 6.74], [-1.23, 0.72, 6.73], [-1.26, 0.71, 10.06], [-2.51, 1.44, 10.06], [-2.5, 1.44, 13.43], [-1.25, 0.72, 13.43], [-1.25, 0.72, 16.66], [-2.5, 1.44, 16.66], [-2.5, 1.45, 20.01], [-1.25, 0.73, 20.02], [-1.27, 0.72, 23.37], [-2.53, 1.45, 23.48], [-3.74, -0.72, 6.74], [-2.49, 2.89, 6.73], [-2.51, 2.88, 10.06], [-0.01, 1.44, 10.06], [-3.75, -0.72, 13.43], [-2.5, -1.44, 13.43], [-2.5, -1.44, 16.66], [-3.75, -0.72, 16.66], [-3.75, -0.72, 20.01], [-2.5, -1.44, 20.02], [-2.52, -1.44, 23.37], [-0.02, 1.45, 23.35], [-1.23, 3.61, 6.74], [-3.74, 0.72, 6.73], [-0.01, 2.88, 10.06], [-1.26, 3.6, 10.06], [-1.25, 3.61, 13.43], [0.0, 2.89, 13.43], [0.0, 2.89, 16.66], [-1.25, 3.61, 16.66], [-1.25, -0.72, 20.01], [-0.0, 2.9, 20.02], [-0.03, 2.89, 23.37], [-1.28, -0.72, 23.29], [-1.28, -0.74, 47.03], [-2.53, 1.43, 46.47], [-0.03, 1.43, 44.28], [-1.28, -0.74, 42.19], [-2.53, 1.43, 41.43], [-1.28, -0.74, 39.57], [-2.53, 1.43, 38.81], [-0.03, 1.43, 36.7], [-1.28, -0.74, 34.6], [-2.53, 1.43, 33.84], [-1.28, -0.74, 31.97], [-2.53, 1.43, 31.21], [-0.03, 1.43, 29.11], [-1.28, -0.74, 26.97], [-2.53, 1.43, 26.36]], "relaxed_positions_A": [[-2.49, 1.44, 6.74], [-1.23, 0.72, 6.73], [-1.26, 0.71, 10.06], [-2.51, 1.44, 10.06], [-2.5, 1.44, 13.43], [-1.25, 0.72, 13.43], [-1.25, 0.72, 16.66], [-2.5, 1.44, 16.66], [-2.51, 1.45, 20.0], [-1.25, 0.73, 20.0], [-1.27, 0.72, 23.35], [-2.52, 1.45, 23.43], [-3.74, -0.72, 6.74], [-2.49, 2.89, 6.73], [-2.51, 2.88, 10.06], [-0.01, 1.44, 10.06], [-3.75, -0.72, 13.43], [-2.5, -1.44, 13.43], [-2.5, -1.44, 16.66], [-3.75, -0.72, 16.66], [-3.76, -0.72, 20.01], [-2.51, -1.44, 20.0], [-2.52, -1.44, 23.35], [-0.02, 1.45, 23.34], [-1.23, 3.61, 6.74], [-3.74, 0.72, 6.73], [-0.01, 2.88, 10.06], [-1.26, 3.6, 10.06], [-1.25, 3.61, 13.43], [0.0, 2.89, 13.43], [0.0, 2.89, 16.66], [-1.25, 3.61, 16.66], [-1.25, -0.72, 20.01], [-0.0, 2.9, 20.0], [-0.03, 2.89, 23.35], [-1.27, -0.72, 23.27], [-1.28, -0.73, 47.01], [-2.53, 1.43, 46.46], [-0.03, 1.44, 44.27], [-1.28, -0.73, 42.18], [-2.53, 1.44, 41.42], [-1.28, -0.73, 39.56], [-2.53, 1.44, 38.8], [-0.03, 1.44, 36.69], [-1.28, -0.73, 34.59], [-2.53, 1.44, 33.82], [-1.28, -0.73, 31.96], [-2.53, 1.44, 31.2], [-0.03, 1.43, 29.1], [-1.28, -0.73, 26.92], [-2.53, 1.43, 26.34]], "largest_force_eV_per_A": 0.032}, "run_times": ["structure search with the learned potential PET-MAD and D3 (51 atoms): 135 s on 16 vCPUs (AMD EPYC).", "r²SCAN+rVV10 potentials and edges of a bulk crystal in our DFT code, 2 runs (4 to 5 atoms): 3 to 4 s each on 16 vCPUs (AMD EPYC).", "HSE06 band edges of a bulk crystal in our DFT code, 2 runs (4 to 5 atoms): 4 to 8 s each on 16 vCPUs (AMD EPYC).", "r²SCAN+rVV10 relaxation of a slab in our DFT code, 3 runs (15 to 51 atoms): 27 to 73 s each on 16 vCPUs (Intel Xeon).", "r²SCAN+rVV10 single point of a slab in our DFT code, 3 runs (15 to 51 atoms): 9 to 43 s each on 16 vCPUs (AMD EPYC, Intel Xeon)."]}